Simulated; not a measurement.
{"material": "R-3m Bi(01-12) on I4/mmm CsAuCl₃(001)", "family": "metals on semiconductors and insulators", "design": {"substrate": "CsAuCl3", "film": "Bi", "fit": 1}, "method": "One abrupt interface between two stoichiometric slabs in vacuum, at 0 K, with the film strained to the substrate. Each crystal was relaxed beforehand in r²SCAN+rVV10 in VASP. The learned potential PET-MAD ranked its faces and endings, and with D3 chose the arrangement, and but for a ferromagnet set the film's thinning and inner displacements and each slab's far face, which DFT holds as they are. r²SCAN+rVV10 in our DFT code (PAW, 480 eV, dipole correction) relaxed up to 6 Å on each side of the interface, and the same atoms of each slab alone, for up to three pairs of endings. The values are those of the pair with the highest work of separation less what its two cuts cost in the potential. Band edges are those of the unstrained bulk crystals in HSE06, plus any spin–orbit shift from r²SCAN in VASP, lined up by the atoms' potentials in each slab's middle, and followed to the interface along any field there.", "check_against_measurements": {"summary": "The barriers were compared with published measurements on 249 pairs, whatever face was measured and with a pair's two barriers related by its measured gap, and were 0.45 eV off for electrons and 0.53 for holes (root mean square), with the largest misses on wide gaps. Their differences between two substrates under one metal beat predicting none, though for electrons only narrowly without the gaps of over 5 eV, but those between two metals on one substrate didn't: they were 0.44 eV off against 0.38, though 70% of those measured at 0.2 eV or more had the right sign. The works were compared with those of 62 pairs, mostly from liquid drops on ceramics or glass and then raised by 28% (the median by which the solid metals' calculated surface energies exceed their liquids' measured surface tensions), and were 0.76 J/m² too high on average, most of all on nitrides, SiC and diamond, and their differences were worse than predicting none (1.04 against 0.54 J/m²). The dipole is unchecked. Where two metals' barriers were calculated to differ by 0.65 eV or more, the measured difference was typically a third of that, so a ranking of metals is the calculation's, and may not hold in real contacts. The 25 electron barriers that were calculated at 0.6 eV or less, with 1.5 eV or more for holes, were 0.5 eV too low on average. About a fifth of the library was added after this comparison: most of its magnets, ordered alloys and semimetals, every crystal of over 24 atoms, and those with Pr, Nd or a noble gas. Eleven electron barriers with those metals, seven of them Cr's, were then 0.77 eV off, or 0.43 without Cr on BN, which was 2.2 eV too low. Three more were stopped unfinished.", "properties": {"electron barrier": {"bar": "missed, with an error in a change of substrate of 0.63 eV, against a bar of 0.40 and 1.31 for predicting no change", "least_change_taken_as_resolved": "0.65 eV"}, "hole barrier": {"bar": "missed, with an error in a change of substrate of 0.80 eV, against a bar of 0.40 and 1.71 for predicting no change", "least_change_taken_as_resolved": "0.8 eV"}}, "failed": {"a barrier's change between two metals on one substrate": "an error of 0.44 eV, against a bar of 0.40 and 0.38 for predicting no change", "work of separation": "an error in a change of 1.04 J/m², against a bar of 0.45 and 0.54 for predicting no change"}}, "warnings": ["Nothing tests whether the two crystals would react, or whether this interface could be grown. Other faces, endings or oxygen contents can give very different values."], "caution": "Some of these results are doubtful; see the notes after them.", "substrate": {"formula": "CsAuCl3", "space_group": "I4/mmm", "lattice_lengths_A": [7.327, 7.327, 10.779], "face": "(001)", "cells_in_the_ending": 1, "outer_planes_before_relaxing": "Cs, Cl at 0.4 Å, Au₂Cl₄ at 2.7 Å", "hse06_gap_eV": 0.84, "spin_orbit_coupling_included": true, "bare_ionisation_energy_eV": 5.01, "bare_electron_affinity_eV": 4.17}, "film": {"formula": "Bi", "space_group": "R-3m", "lattice_lengths_A": [4.524, 4.524, 12.052], "face": "(01-12)", "cells_in_the_ending": 1, "outer_planes_before_relaxing": "Bi₂, Bi₂ at 3.4 Å", "bare_work_function_eV": 4.2}, "fit": "5 cells of Bi(01-12) on 2 of CsAuCl₃(001), with [21-3-2] along [110], in 107.4 Å² and 140 atoms; the film is strained by +2.4% and −3.3% in the plane and +0.5% along its normal", "values": {"electron_barrier_eV": 0.13, "hole_barrier_eV": 0.71, "work_of_separation_J_per_m2": 0.19, "shortest_distance_across_A": 3.45, "interface_dipole_eV": -0.11}, "standard_errors": {"electron_barrier_eV": 0.2, "hole_barrier_eV": 0.2}, "definitions": {"electron_barrier_eV": "The substrate's conduction edge less the Fermi level.", "hole_barrier_eV": "The Fermi level less the substrate's valence edge.", "work_of_separation_J_per_m2": "The energy to part the interface into two relaxed slabs, with the film still strained.", "shortest_distance_across_A": "The shortest distance between an atom of the substrate and one of the film.", "interface_dipole_eV": "How far joining raises the film's levels against the substrate's, from where a common vacuum level puts them.", "standard_errors": "Rough allowances for tied endings, a field in a slab or charge in r²SCAN's bands. They aren't statistical, and leave out the method's own error."}, "search": ["the learned potential PET-MAD, with D3's dispersion, relaxed 32 placings, and has a work of separation of 0.19 J/m² for this one", "CsAuCl₃ ends, before relaxing and in one cell of its face, in Cs, Cl at 0.4 Å, Au₂Cl₄ at 2.7 Å", "Bi ends, before relaxing and in one cell of its face, in Bi₂, Bi₂ at 3.4 Å"], "other_endings": [], "bonding": "shortest distance across 3.45 Å (Bi–Cl, the film's atom first); contacts within 1.17 times their covalent radii and 0.7 Å of both atoms' shortest: Bi–Cs 6.5 per nm² at 3.93–4.20 Å", "structure": {"cell_A": [[7.327, 7.327, 0.0], [-7.327, 7.327, 0.0], [0.0, 0.0, 53.76]], "symbols": "Cs Cl Au Au Cl Cl Cl Cl Cl Cs Cs Cl Au Au Cl Cl Cl Cl Cl Cs Cs Cl Au Au Cl Cl Cl Cl Cl Cs Cs Cl Au Au Cl Cl Cl Cl Cl Cs Cs Cl Au Au Cl Cl Cl Cl Cl Cs Cs Cl Au Au Cl Cl Cl Cl Cl Cs Cs Cl Au Au Cl Cl Cl Cl Cl Cs Cs Cl Au Au Cl Cl Cl Cl Cl Cs Cs Cl Au Au Cl Cl Cl Cl Cl Cs Cs Cl Au Au Cl Cl Cl Cl Cl Cs Bi Bi Bi Bi Bi Bi Bi Bi Bi Bi Bi Bi Bi Bi Bi Bi Bi Bi Bi Bi Bi Bi Bi Bi Bi Bi Bi Bi Bi Bi Bi Bi Bi Bi Bi Bi Bi Bi Bi Bi", "substrate_atoms": 100, "positions_from_the_learned_potential_A": [[-3.65, 7.32, 7.61], [-7.32, 7.33, 7.4], [-7.32, 7.33, 9.71], [-3.66, 10.99, 9.84], [-2.0, 12.65, 9.86], [-5.32, 9.33, 9.86], [2.0, 5.32, 9.85], [-2.0, 9.33, 9.86], [-7.32, 7.32, 12.04], [0.0, 3.66, 12.5], [-3.66, 7.32, 12.56], [3.66, 3.66, 12.91], [3.66, 3.66, 15.22], [0.0, 0.0, 15.22], [1.66, 1.66, 15.22], [5.66, 5.66, 15.22], [-1.66, 8.99, 15.22], [1.66, 5.66, 15.22], [3.66, 3.66, 17.53], [-3.66, 7.33, 17.92], [0.0, 3.66, 17.92], [7.33, 7.33, 18.3], [0.0, 0.0, 20.61], [3.66, 3.66, 20.61], [5.33, 5.33, 20.61], [2.0, 2.0, 20.61], [2.0, 5.33, 20.61], [-2.0, 9.33, 20.61], [0.0, 0.0, 22.92], [0.0, 3.66, 23.31], [-3.66, 7.33, 23.31], [3.66, 3.66, 23.69], [3.66, 3.66, 26.0], [0.0, 0.0, 26.0], [1.66, 1.66, 26.0], [5.66, 5.66, 26.0], [-1.66, 8.99, 26.0], [1.66, 5.66, 26.0], [3.66, 3.66, 28.31], [-3.67, 7.33, 28.62], [0.01, 3.66, 28.69], [0.01, 0.03, 29.17], [-7.32, 7.33, 31.49], [3.65, 3.68, 31.43], [-1.98, 12.63, 31.34], [1.95, 2.05, 31.46], [1.97, 5.33, 31.35], [-2.01, 9.34, 31.4], [-0.01, 14.62, 33.84], [-3.68, 7.24, 33.4], [3.67, 7.32, 7.61], [0.0, 7.33, 7.4], [0.01, 7.33, 9.71], [-3.66, 3.66, 9.84], [-2.0, 5.32, 9.86], [2.01, 9.33, 9.86], [2.0, 12.64, 9.85], [-2.0, 2.0, 9.86], [0.01, 7.32, 12.04], [0.0, 10.98, 12.5], [3.67, 7.32, 12.56], [3.66, 10.99, 12.91], [-3.66, 3.66, 15.22], [0.0, 7.33, 15.22], [1.66, 8.99, 15.22], [-1.66, 5.66, 15.22], [5.66, 8.99, 15.22], [1.66, 12.99, 15.22], [-3.66, 3.66, 17.53], [3.66, 7.33, 17.92], [0.0, 10.99, 17.92], [-0.0, 7.33, 18.3], [0.0, 7.33, 20.61], [-3.66, 3.66, 20.61], [-2.0, 5.33, 20.61], [2.0, 9.33, 20.61], [-5.33, 5.33, 20.61], [5.33, 9.33, 20.61], [0.0, 7.33, 22.92], [0.0, 10.99, 23.31], [3.66, 7.33, 23.31], [3.66, 10.99, 23.69], [-3.66, 3.66, 26.0], [0.0, 7.33, 26.0], [1.66, 8.99, 26.0], [-1.66, 5.66, 26.0], [-1.66, 1.66, 26.0], [-5.66, 5.66, 26.0], [-3.66, 3.66, 28.31], [3.67, 7.33, 28.62], [-0.01, 10.99, 28.69], [-0.01, 7.35, 29.15], [-0.01, 7.34, 31.47], [3.66, 10.98, 31.39], [-1.98, 5.31, 31.33], [1.99, 9.33, 31.34], [1.96, 12.62, 31.32], [-1.97, 2.02, 31.38], [-0.01, 7.34, 33.81], [3.69, 7.32, 33.41], [4.59, 9.32, 46.36], [-4.1, 5.24, 46.27], [-4.16, 4.99, 43.23], [4.72, 9.67, 43.28], [0.12, 10.54, 39.75], [-4.21, 4.96, 39.64], [-4.31, 4.66, 36.6], [4.61, 9.38, 36.76], [3.13, 4.92, 46.36], [1.76, 8.17, 46.27], [1.7, 7.93, 43.23], [3.25, 5.28, 43.28], [-1.38, 6.13, 39.81], [1.67, 7.89, 39.79], [1.54, 7.61, 36.78], [3.13, 4.97, 36.72], [-5.66, 7.85, 46.36], [0.3, 3.78, 46.27], [0.23, 3.53, 43.23], [-5.54, 8.21, 43.28], [4.51, 9.08, 39.79], [0.19, 3.49, 39.62], [0.1, 3.22, 36.59], [-5.69, 7.92, 36.82], [0.2, 10.78, 46.36], [6.16, 6.71, 46.27], [6.1, 6.46, 43.23], [0.32, 11.14, 43.28], [3.03, 4.67, 39.74], [6.05, 6.42, 39.76], [5.99, 6.14, 36.72], [0.19, 10.81, 36.72], [-1.27, 6.39, 46.36], [-2.63, 9.64, 46.27], [-2.7, 9.39, 43.23], [-1.14, 6.74, 43.28], [-5.76, 7.61, 39.84], [-2.72, 9.35, 39.75], [-2.83, 9.08, 36.74], [-1.26, 6.45, 36.79]], "relaxed_positions_A": [[-3.65, 7.32, 7.61], [-7.32, 7.33, 7.4], [-7.32, 7.33, 9.71], [-3.66, 10.99, 9.84], [-2.0, 12.65, 9.86], [-5.32, 9.33, 9.86], [2.0, 5.32, 9.85], [-2.0, 9.33, 9.86], [-7.32, 7.32, 12.04], [0.0, 3.66, 12.5], [-3.66, 7.32, 12.56], [3.66, 3.66, 12.91], [3.66, 3.66, 15.22], [0.0, 0.0, 15.22], [1.66, 1.66, 15.22], [5.66, 5.66, 15.22], [-1.66, 8.99, 15.22], [1.66, 5.66, 15.22], [3.66, 3.66, 17.53], [-3.66, 7.33, 17.92], [0.0, 3.66, 17.92], [7.33, 7.33, 18.3], [0.0, 0.0, 20.61], [3.66, 3.66, 20.61], [5.33, 5.33, 20.61], [2.0, 2.0, 20.61], [2.0, 5.33, 20.61], [-2.0, 9.33, 20.61], [0.0, 0.0, 22.92], [0.0, 3.66, 23.31], [-3.66, 7.33, 23.31], [3.66, 3.66, 23.69], [3.66, 3.66, 26.0], [0.0, 0.0, 26.0], [1.66, 1.66, 26.0], [5.66, 5.66, 26.0], [-1.66, 8.99, 26.0], [1.66, 5.66, 26.0], [3.66, 3.66, 28.31], [-3.66, 7.33, 28.63], [0.01, 3.66, 28.69], [0.0, -0.0, 29.11], [-7.32, 7.34, 31.43], [3.67, 3.67, 31.36], [-1.98, 12.64, 31.34], [1.99, 2.02, 31.33], [1.99, 5.32, 31.34], [-1.99, 9.34, 31.35], [0.02, 14.69, 33.76], [-3.67, 7.25, 33.44], [3.67, 7.32, 7.61], [0.0, 7.33, 7.4], [0.01, 7.33, 9.71], [-3.66, 3.66, 9.84], [-2.0, 5.32, 9.86], [2.01, 9.33, 9.86], [2.0, 12.64, 9.85], [-2.0, 2.0, 9.86], [0.01, 7.32, 12.04], [0.0, 10.98, 12.5], [3.67, 7.32, 12.56], [3.66, 10.99, 12.91], [-3.66, 3.66, 15.22], [0.0, 7.33, 15.22], [1.66, 8.99, 15.22], [-1.66, 5.66, 15.22], [5.66, 8.99, 15.22], [1.66, 12.99, 15.22], [-3.66, 3.66, 17.53], [3.66, 7.33, 17.92], [0.0, 10.99, 17.92], [0.0, 7.33, 18.3], [0.0, 7.33, 20.61], [-3.66, 3.66, 20.61], [-2.0, 5.33, 20.61], [2.0, 9.33, 20.61], [-5.33, 5.33, 20.61], [5.33, 9.33, 20.61], [0.0, 7.33, 22.92], [0.0, 10.99, 23.31], [3.66, 7.33, 23.31], [3.66, 10.99, 23.69], [-3.66, 3.66, 26.0], [0.0, 7.33, 26.0], [1.66, 8.99, 26.0], [-1.66, 5.66, 26.0], [-1.66, 1.66, 26.0], [-5.66, 5.66, 26.0], [-3.66, 3.66, 28.31], [3.67, 7.32, 28.64], [-0.01, 10.98, 28.69], [0.0, 7.33, 29.1], [-0.01, 7.32, 31.42], [3.66, 10.98, 31.34], [-1.99, 5.3, 31.29], [1.98, 9.32, 31.34], [1.97, 12.62, 31.31], [-1.98, 2.01, 31.33], [-0.03, 7.32, 33.74], [3.69, 7.33, 33.47], [4.49, 9.09, 46.42], [-4.2, 5.02, 46.33], [-4.27, 4.77, 43.29], [4.62, 9.45, 43.34], [0.09, 10.58, 39.93], [-4.19, 4.97, 39.81], [-4.33, 4.69, 36.71], [4.64, 9.4, 36.85], [3.02, 4.7, 46.42], [1.66, 7.95, 46.33], [1.59, 7.7, 43.29], [3.15, 5.05, 43.34], [-1.39, 6.17, 39.95], [1.68, 7.9, 39.87], [1.52, 7.65, 36.81], [3.16, 4.99, 36.88], [-5.77, 7.63, 46.42], [0.19, 3.55, 46.33], [0.13, 3.3, 43.29], [-5.64, 7.98, 43.34], [4.48, 9.11, 39.94], [0.2, 3.5, 39.79], [0.09, 3.27, 36.69], [-5.67, 7.94, 36.89], [0.09, 10.56, 46.42], [6.06, 6.48, 46.33], [5.99, 6.23, 43.29], [0.22, 10.91, 43.34], [3.01, 4.71, 39.97], [6.06, 6.42, 39.84], [5.96, 6.17, 36.75], [0.21, 10.83, 36.82], [-1.37, 6.16, 46.42], [-2.74, 9.41, 46.33], [-2.8, 9.16, 43.29], [-1.25, 6.51, 43.34], [-5.78, 7.64, 39.96], [-2.72, 9.36, 39.87], [-2.86, 9.13, 36.79], [-1.25, 6.46, 36.88]], "largest_force_eV_per_A": 0.03}, "notes_on_the_results": {"known_limit": "An outer plane is only partly filled on CsAuCl₃(001) (which keeps Cs of a plane of Cs₂). Such a face's bare levels may be far from a real surface's, and so may the line-up where the crystals hardly bond. So thin a slab of Bi(01-12) tends to pair its four planes into two bilayers, and then lacks the bulk's interior. Against measurements of liquid metals on crystals with a gap, this method's works of separation did worse than predicting no change. They are those of ideal, clean faces, and can be many times the measured ones, above all on diamond, SiC and nitrides. Our DFT code often warns that a k-mesh, which is shifted off Γ, lacks the crystal's symmetry. For 107 bulk crystals with that warning, the HSE06 gaps were within 0.1 eV of VASP's. Its effect on the slabs is untested.", "warnings": ["The Fermi level has reached r²SCAN's own conduction band, whose carriers hold it back, so the barriers are less sure. The edges are read just behind the relaxed atoms."]}, "run_times": ["structure search with the learned potential PET-MAD and D3 (140 atoms): 242 s on 16 vCPUs (AMD EPYC).", "r²SCAN+rVV10 potentials and edges of a bulk crystal in our DFT code (10 atoms): 8 s on 16 vCPUs (AMD EPYC).", "HSE06 band edges of a bulk crystal in our DFT code (10 atoms): 12 s on 16 vCPUs (AMD EPYC).", "r²SCAN+rVV10 relaxation of a slab in our DFT code, 3 runs (40 to 140 atoms): 42 to 489 s each on 16 vCPUs (AMD EPYC).", "r²SCAN+rVV10 single point of a slab in our DFT code (140 atoms): 266 s on 60 vCPUs (AMD EPYC).", "r²SCAN+rVV10 single point of a slab in our DFT code, 2 runs (40 to 100 atoms): 41 to 121 s each on 16 vCPUs (AMD EPYC)."]}